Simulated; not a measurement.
{"series": "Adsorption of light diatomic gases on hydroxylated hexagonal La₂O₃(0001), with 10.0 OH per nm²", "what_changes": "the molecule", "about": "These values are gathered from the members' own records, and the series may have further members that aren't given here. A pair of members is compared in the methods that have both. The methods disagree on it if two put it in opposite orders, each by more than any stated margin, and it's otherwise too close to tell if one is within that margin. Signs are counted likewise. A percentage is null where the mean size is within the margin. Agreement between methods doesn't show that they're right.", "quantities": [{"quantity": "adsorption energy, in eV", "methods_and_checks": ["Plane-wave PAW DFT, with one adsorbate in a periodic slab's cell. A learned potential proposed the poses, r²SCAN+rVV10 relaxed the best, and the other functionals took its lowest structure, which they relaxed again on metals and left as it was elsewhere, so another form may be lower in them. Each value is for the lowest structure found in which the adsorbate stays whole, counted from the clean slab and the free adsorbate, and is negative for binding. A member that reacted in every start, or in effect in its lowest structure, is missing. Reactions weren't searched for and no barrier was calculated, so a member with no remark on a lower product may be only metastable too. Members can also differ in their cell, as each one's coverage shows, and unlike surfaces in their slab's thickness and in how fully they're ended."], "members": [{"member": "H2", "note": "0.8 per nm²; no bond to the surface; counted from a metastable form of the clean slab; its class is unchecked against measurements", "r²SCAN+rVV10": -0.13, "rev-vdW-DF2": -0.09, "RPBE-D3": -0.13, "HSE06-D3": -0.14, "ωB97M-V": -0.15}, {"member": "N2", "note": "0.8 per nm²; N partly bonded to the surface's La at 3.19 Å; counted from a metastable form of the clean slab; its class is unchecked against measurements", "r²SCAN+rVV10": -0.22, "rev-vdW-DF2": -0.15, "RPBE-D3": -0.15, "HSE06-D3": -0.21, "ωB97M-V": -0.2}, {"member": "CO", "note": "0.8 per nm²; C bonded to the surface's La at 3.00 Å; counted from a metastable form of the clean slab; its class is unchecked against measurements", "r²SCAN+rVV10": -0.32, "rev-vdW-DF2": -0.26, "RPBE-D3": -0.18, "HSE06-D3": -0.3, "ωB97M-V": -0.26}, {"member": "NO", "note": "0.8 per nm²; N bonded to the surface's La at 2.88 Å; counted from a metastable form of the clean slab; its class is unchecked against measurements", "r²SCAN+rVV10": -0.42, "rev-vdW-DF2": -0.37, "RPBE-D3": -0.29, "HSE06-D3": -0.29, "ωB97M-V": -0.24}, {"member": "O2", "note": "0.8 per nm²; O partly bonded to the surface's La at 3.19 Å; counted from a metastable form of the clean slab; its class is unchecked against measurements", "r²SCAN+rVV10": -0.23, "rev-vdW-DF2": -0.19, "RPBE-D3": -0.12, "HSE06-D3": -0.13, "ωB97M-V": -0.16}], "agreement": {"margin": 0.05, "all methods": {"on_each_member's_sign": {"agree": 5, "disagree": 0}, "on_each_pair's_order": {"agree": 3, "disagree": 0, "too_close_to_tell": 7}}, "rev-vdW-DF2 against r²SCAN+rVV10": {"on_each_member's_sign": {"agree": 5, "disagree": 0}, "on_each_pair's_order": {"agree": 9, "disagree": 0, "too_close_to_tell": 1}, "mean_difference": 0.052, "mean_absolute_difference_as_percent_of_the_mean_size": 19.7, "mean_absolute_difference_in_changes_between_members_as_percent_of_their_mean_size": 11.8}, "RPBE-D3 against r²SCAN+rVV10": {"on_each_member's_sign": {"agree": 5, "disagree": 0}, "on_each_pair's_order": {"agree": 5, "disagree": 0, "too_close_to_tell": 5}, "mean_difference": 0.09, "mean_absolute_difference_as_percent_of_the_mean_size": 34.1, "mean_absolute_difference_in_changes_between_members_as_percent_of_their_mean_size": 50.0}, "HSE06-D3 against r²SCAN+rVV10": {"on_each_member's_sign": {"agree": 5, "disagree": 0}, "on_each_pair's_order": {"agree": 7, "disagree": 0, "too_close_to_tell": 3}, "mean_difference": 0.05, "mean_absolute_difference_as_percent_of_the_mean_size": 20.5, "mean_absolute_difference_in_changes_between_members_as_percent_of_their_mean_size": 54.4}, "ωB97M-V against r²SCAN+rVV10": {"on_each_member's_sign": {"agree": 5, "disagree": 0}, "on_each_pair's_order": {"agree": 5, "disagree": 0, "too_close_to_tell": 5}, "mean_difference": 0.062, "mean_absolute_difference_as_percent_of_the_mean_size": 26.5, "mean_absolute_difference_in_changes_between_members_as_percent_of_their_mean_size": 66.2}}}]}